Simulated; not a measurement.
{"film": "amorphous Ga–Zn oxide (Ga:Zn = 1:2)", "defect": "an oxygen vacancy", "series": "Oxygen vacancies in amorphous Ga–Zn oxide (Ga:Zn = 1:2), from site to site", "method": "Plane-wave PAW DFT in our DFT code, at the one k-point (¼, ¼, ¼) and at the film's own fixed lattice. r²SCAN found the structures, with the middle of a smooth cutoff at 330 eV in the searches and then at 540 eV. HSE06, DD-PBE0 and HISS are single points at those structures, at 510 eV. DD-PBE0 has 1/ε∞ = 0.302 of exact exchange, by the film's calculated ε∞, and HISS is a double range-separated hybrid. An even number of electrons was relaxed without spin, and then tested for a lower magnetic state in r²SCAN, but in the hybrids only at saddles with a narrow gap. \"HSE06, relaxed\" is no single point, but has each structure converged again in HSE06. At each charge DFT relaxed starting structures about the site, and for a full shell that stayed there a learned potential proposed more. The lowest form at the site was taken, which needn't be the lowest in the cell. Where hops were searched, it then settled, step by step, into any lower minimum that it reaches with its electrons kept, either over less than 0.2 eV or, if that minimum is no hop away, by a way no higher than its lowest hop. Values are for the settled form unless they say otherwise. A vacancy lies at that O site of the perfect film which is left over when all O are matched to those by the least movement, so it can move while trapped electrons stay on some of the same metals. An ionised one often settles at another site, and its main level then includes that move. Annealing, which wasn't done, would let an ionised one find lower sites and the glass close up further about it, and so raise its levels. A hop moves an O or H by over 1.5 Å to another site, or changes what an H is bonded to. It keeps any trapped electrons at every minimum and saddle on its way, and in r²SCAN has a barrier back of at least 0.15 eV. Its barrier is r²SCAN's highest saddle over the start, with no zero-point energy or correction for images. Where it has several, those within 0.1 eV of that one were tested too, and some lower ones, as where its prefactor is large. Its rate adds the waiting time over any of them that lengthens the wait by a quarter or more in some method. An untested one may still be the slowest. A rate is along that one way, and counts no time in any minimum but the start. A hop's end may fall further. A single hop may be undone, so these aren't the activation energies of diffusion. Climbing-image nudged elastic bands (NEBs) ran towards the likeliest neighbouring minima. A saddle was sought at each hump, and any that converged was relaxed down both sides, until saddles, or NEBs with no hump, joined the two ends, or a few rounds had run. The lowest hops found are given, with each sort of end in turn. Rates are from harmonic transition-state theory with quantum modes and no thermal expansion, times Skodje and Truhlar's tunnelling factor for a parabolic barrier. A prefactor is one saddle's rate divided by exp(−barrier/kT), so it includes the zero-point energy, which the barrier leaves out. Every method's rate has r²SCAN's prefactor, in which any other mode within 15 cm⁻¹ of zero counts as 15. The modes are the whole cell's, at the lower cutoff. Structures and charges are r²SCAN's. In, Ga and Zn count as bonded to O within 2.65, 2.35 and 2.5 Å, and to H within 2.45, 2.2 and 2.25. A bond to O is broken or made if it passes that by 0.15 Å on both sides. Coordinates are in Å from the O, the vacant site, the H or the middle of two H.", "film's_making": "The film is modelled by 7 cubic, periodic and stoichiometric cells of 156 atoms, with no surface and no hydrogen of their own. A learned potential cooled each from a melt, at 30 K/ps from 1,900 to 700 K, at no pressure. Most compositions were cooled more slowly, but those like this one then tend to crystallise. 1 more of this film's cells was dropped for beginning to crystallise. r²SCAN relaxed the cells to zero pressure, though a cube keeps a shear stress of about 1 GPa, and aged them: it put a vacancy (neutral, and +2) or a proton at each O, or a hydride beside each metal atom, relaxed, undid that and relaxed again, and kept any form that was over 0.04 eV lower with no O–O or metal–metal bond. A wider search can still find lower ones. A sputtered or ALD film isn't made so, and its structure may differ.", "known_errors": "At 34 sites r²SCAN's search was repeated with twice the effort and another seed. Of their 50 lowest barriers, 37 stayed within 0.05 eV. The rest moved by a median of 24%, and three several-fold, mostly as the defect began in another form. At the full cutoff and with opposite finite differences, 12 hops' r²SCAN prefactors moved by 0.08 of a decade (root mean square; 20%), but the harmonic approximation itself wasn't tested. Converged again in cells eight times as large, in r²SCAN at the lower cutoff, 61 barriers moved by 0.10 eV (root mean square; 12% of their mean), and most where the defect rearranges the film widely. Nine more had saddles whose filled level lay over r²SCAN's conduction edge or within 0.3 eV of it, and at least four of those ionised. Even with their electrons kept at the defect, the nine fell by 25% on average (17% in HSE06 at those structures), and two by over 75%. At the same structures, 31 r²SCAN barriers differed in VASP by 0.05 eV (root mean square; 6%). Against the RPA at the same structures, 36 barriers of defects with H were on average 12% lower in r²SCAN, and 7 to 8% in HSE06 and DD-PBE0, while HISS's scattered by 12%. For 24 of bare vacancies, the root mean square difference was 5% in HSE06 and DD-PBE0, 10% in r²SCAN and 14% in HISS. ", "lab_check": "We found no measured barrier or rate that is known to be this defect's, so these values are unchecked. Models of films' anneals and transistors' drift that were built on like calculations have missed their tests against measurements.", "cell": {"atoms": "Ga24 Zn48 O84", "side_Å": 12.56, "film's_density_g/cm³": 5.14}, "site": "cell 4, site 152 (GaZn3), an O that was chosen at random, apart from its cell's others", "charges": [{"charge": "+2", "start": {"vacant_O_site_in_the_perfect_film": {"its_metals_(and_how_many_O_each_has)": "Ga at 1.88 Å (4 O), Zn at 2.01 Å (4 O), Zn at 2.02 Å (4 O), Zn at 2.04 Å (5 O)", "Bader_charge_e": -1.29, "electron's_potential_energy_over_the_mean_at_O_eV": -0.29}}, "search": "13 relaxations at neighbouring places, 21 NEBs and 20 saddles", "hops": [{"hop": "the vacancy moves", "saddles_on_the_way": 4, "film's_change": {"furthest_move": "O by 3.45 Å", "move_over_0.5_Å": "9 O, 1 Ga and 9 Zn", "bonds_broken": "1 Ga–O and 8 Zn–O", "bonds_made": "1 Ga–O and 6 Zn–O"}, "saddle": {"its_unstable_mode_moves_most": "O", "moving_O's_metals": "Ga at 1.82 Å (4 O), Zn at 1.97 Å (4 O)", "atoms_within_3.5_Å_of_the_moving_O_xyz": "O 0.00 0.00 0.00; Ga -0.03 1.78 0.37; Zn 0.33 -0.71 -1.81; Zn -1.33 -1.38 1.87; O -1.08 0.32 -2.68; O -1.10 2.00 1.93; Zn 1.80 -2.21 1.44; O -0.17 -2.60 -1.88; O -0.58 3.06 -0.94; O 1.39 2.61 1.42; O 0.14 -2.54 2.33; O 2.45 -2.37 -0.52", "imaginary_wavenumber_cm⁻¹": 87}, "end": {"metals_about_the_emptied_site": "Zn3"}, "end_over_the_start_eV": {"r²SCAN": -0.25, "HSE06": -0.28, "DD-PBE0": -0.31, "HISS": -0.34, "HSE06, relaxed": -0.29}, "barrier_eV": {"r²SCAN": 0.98, "HSE06": 0.97, "DD-PBE0": 1.01, "HISS": 1.1, "HSE06, relaxed": 0.97}, "barrier's_range_across_methods": {"eV": 0.14, "percent_of_their_mean": 14}, "zero-point_change_eV": -0.04, "other_saddles_that_slow_it": [{"over_r²SCAN's_highest_eV": {"r²SCAN": -0.05, "HSE06": -0.05, "DD-PBE0": -0.04, "HISS": -0.04}, "imaginary_wavenumber_cm⁻¹": 55, "zero-point_change_eV": -0.05, "prefactor_THz": {"100 °C": 130.0, "250 °C": 110.0, "400 °C": 110.0}}, {"over_r²SCAN's_highest_eV": {"r²SCAN": -0.06, "HSE06": -0.02, "DD-PBE0": 0.0, "HISS": -0.02}, "imaginary_wavenumber_cm⁻¹": 188, "zero-point_change_eV": -0.02, "prefactor_THz": {"100 °C": 9.2, "250 °C": 8.7, "400 °C": 8.5}}], "rates": {"100 °C": {"prefactor_THz": 300.0, "log10_of_the_rate_per_second": {"r²SCAN": 0.4, "HSE06": 0.1, "DD-PBE0": -0.7, "HISS": -1.7, "HSE06, relaxed": 0.1}, "range_in_decades": 2.1}, "250 °C": {"prefactor_THz": 270.0, "log10_of_the_rate_per_second": {"r²SCAN": 3.9, "HSE06": 3.8, "DD-PBE0": 3.2, "HISS": 2.4, "HSE06, relaxed": 3.8}, "range_in_decades": 1.5}, "400 °C": {"prefactor_THz": 260.0, "log10_of_the_rate_per_second": {"r²SCAN": 5.9, "HSE06": 5.8, "DD-PBE0": 5.3, "HISS": 4.8, "HSE06, relaxed": 5.8}, "range_in_decades": 1.2}}, "notes": ["Its rates count the other saddles given too, while the barrier and the prefactor beside them are those of r²SCAN's highest alone. A height over it is from single points at both saddles, as the search left them, with spin tested only at a narrow gap. Relaxed HSE06 takes HSE06's."]}, {"hop": "the vacancy moves", "saddles_on_the_way": 1, "film's_change": {"furthest_move": "O by 1.76 Å", "move_over_0.5_Å": "5 O, 1 Ga and 3 Zn", "bonds_broken": "1 Ga–O and 7 Zn–O", "bonds_made": "1 Ga–O and 2 Zn–O"}, "saddle": {"its_unstable_mode_moves_most": "O", "moving_O's_metals": "Zn at 1.89 Å (3 O), Zn at 1.92 Å (3 O), Zn at 2.01 Å (5 O)", "atoms_within_3.5_Å_of_the_moving_O_xyz": "O 0.00 0.00 0.00; Zn 0.76 -1.67 -0.45; Zn -1.61 -0.32 1.01; Zn -0.05 1.64 -1.15; Ga 0.45 1.77 1.95; O 0.04 2.68 0.50; Zn -1.10 -0.56 -2.56; O 2.17 1.54 -1.26; O -1.29 -1.73 2.10; O 1.92 -1.50 -1.96; O -3.06 0.69 0.39; Ga 1.93 0.25 -2.57; O 0.26 0.68 -3.19; O -1.85 1.82 -2.01; O 0.12 -3.36 0.06", "imaginary_wavenumber_cm⁻¹": 149}, "end": {"metals_about_the_emptied_site": "Zn4"}, "end_over_the_start_eV": {"r²SCAN": 0.61, "HSE06": 0.59, "DD-PBE0": 0.66, "HISS": 0.71, "HSE06, relaxed": 0.59}, "barrier_eV": {"r²SCAN": 1.13, "HSE06": 1.18, "DD-PBE0": 1.25, "HISS": 1.36, "HSE06, relaxed": 1.18}, "barrier's_range_across_methods": {"eV": 0.23, "percent_of_their_mean": 19}, "zero-point_change_eV": -0.04, "rates": {"100 °C": {"prefactor_THz": 220.0, "log10_of_the_rate_per_second": {"r²SCAN": -1.0, "HSE06": -1.5, "DD-PBE0": -2.6, "HISS": -4.0, "HSE06, relaxed": -1.5}, "range_in_decades": 3.1}, "250 °C": {"prefactor_THz": 200.0, "log10_of_the_rate_per_second": {"r²SCAN": 3.4, "HSE06": 3.0, "DD-PBE0": 2.2, "HISS": 1.2, "HSE06, relaxed": 3.0}, "range_in_decades": 2.2}, "400 °C": {"prefactor_THz": 190.0, "log10_of_the_rate_per_second": {"r²SCAN": 5.8, "HSE06": 5.5, "DD-PBE0": 4.9, "HISS": 4.1, "HSE06, relaxed": 5.5}, "range_in_decades": 1.7}}}, {"hop": "the vacancy moves", "saddles_on_the_way": 1, "film's_change": {"furthest_move": "O by 3.29 Å", "move_over_0.5_Å": "7 O, 2 Ga and 6 Zn", "bonds_broken": "2 Ga–O and 8 Zn–O", "bonds_made": "2 Ga–O and 7 Zn–O"}, "saddle": {"its_unstable_mode_moves_most": "O", "moving_O's_metals": "Zn at 1.89 Å (3 O), Ga at 1.98 Å (4 O), Zn at 2.15 Å (4 O), Ga at 2.24 Å (4 O)", "atoms_within_3.5_Å_of_the_moving_O_xyz": "O 0.00 0.00 0.00; Zn 0.25 0.04 -1.87; Ga -1.70 0.80 0.64; Zn 0.24 -2.02 0.70; Ga 2.20 -0.05 0.43; O 1.96 -1.74 -0.11; O -0.77 1.29 2.15; O -2.50 1.54 -0.79; O -0.41 -2.15 2.45; O -1.03 0.90 -3.03; O 1.77 -0.45 -2.86; Zn 0.40 2.77 1.94", "imaginary_wavenumber_cm⁻¹": 86}, "end": {"metals_about_the_emptied_site": "GaZn3"}, "end_over_the_start_eV": {"r²SCAN": 0.39, "HSE06": 0.38, "DD-PBE0": 0.45, "HISS": 0.59, "HSE06, relaxed": 0.37}, "barrier_eV": {"r²SCAN": 1.83, "HSE06": 1.91, "DD-PBE0": 2.04, "HISS": 2.23, "HSE06, relaxed": 1.91}, "barrier's_range_across_methods": {"eV": 0.41, "percent_of_their_mean": 21}, "zero-point_change_eV": -0.07, "rates": {"100 °C": {"prefactor_THz": 59.0, "log10_of_the_rate_per_second": {"r²SCAN": -10.9, "HSE06": -12.1, "DD-PBE0": -13.8, "HISS": -16.4, "HSE06, relaxed": -12.1}, "range_in_decades": 5.5}, "250 °C": {"prefactor_THz": 45.0, "log10_of_the_rate_per_second": {"r²SCAN": -3.9, "HSE06": -4.8, "DD-PBE0": -6.0, "HISS": -7.9, "HSE06, relaxed": -4.8}, "range_in_decades": 3.9}, "400 °C": {"prefactor_THz": 39.0, "log10_of_the_rate_per_second": {"r²SCAN": -0.1, "HSE06": -0.7, "DD-PBE0": -1.7, "HISS": -3.1, "HSE06, relaxed": -0.7}, "range_in_decades": 3.1}}}]}, {"charge": "0", "start": {"vacant_O_site_in_the_perfect_film": {"its_metals_(and_how_many_O_each_has)": "Ga at 1.88 Å (4 O), Zn at 2.01 Å (4 O), Zn at 2.02 Å (4 O), Zn at 2.04 Å (5 O)", "Bader_charge_e": -1.29, "electron's_potential_energy_over_the_mean_at_O_eV": -0.29}, "trapped_electrons": {"of_the_highest_filled_level": "Ga with 3 O has 16% (and gains 0.62 e), Zn with 3 O has 14% (and gains 0.47 e)", "closest_of_those_metals": "Ga–Zn at 2.60 Å, against 3.30 in the perfect film"}}, "search": "14 relaxations at neighbouring places, 19 NEBs and 20 saddles", "ionising": "It can give electrons to the conduction band. In r²SCAN the lowest such way found has its top 0.90 eV over the start. That is only an upper bound, and has no rate, since the band lies well over its true edge at this k-point. That way is lower than any hop that was found at this charge, so in r²SCAN it would probably ionise first.", "hops": [{"hop": "the vacancy moves", "saddles_on_the_way": 1, "film's_change": {"furthest_move": "O by 2.02 Å", "move_over_0.5_Å": "5 O and 6 Zn", "bonds_broken": "6 Zn–O", "bonds_made": "2 Ga–O and 5 Zn–O"}, "saddle": {"its_unstable_mode_moves_most": "O", "moving_O's_metals": "Zn at 1.90 Å (3 O), Zn at 1.92 Å (3 O)", "atoms_within_3.5_Å_of_the_moving_O_xyz": "O 0.00 0.00 0.00; Zn 0.19 -1.88 0.20; Zn 0.91 0.09 -1.69; Ga -0.81 2.07 -1.04; O -1.51 -2.32 1.18; Zn -2.85 -0.94 0.48; O 0.29 3.02 0.17; O 1.17 -1.91 -2.16; O -2.97 -0.44 -1.30; O -2.26 2.39 0.27; Ga -1.27 -1.41 2.77; Zn 0.84 1.09 3.12; O 2.83 0.47 -1.88", "imaginary_wavenumber_cm⁻¹": 106}, "end": {"trapped_electrons": {"of_the_highest_filled_level": "Zn with 3 O has 16% (and gains 0.42 e), Zn with 3 O has 14% (and gains 0.38 e), Zn with 3 O has 14% (and gains 0.38 e)", "closest_of_those_metals": "Zn–Zn at 2.43 Å, against 3.22 in the perfect film"}, "metals_about_the_emptied_site": "Zn3"}, "end_over_the_start_eV": {"r²SCAN": 0.07, "HSE06": 0.06, "DD-PBE0": -0.02, "HISS": -0.14, "HSE06, relaxed": 0.05}, "barrier_eV": {"r²SCAN": 1.0, "HSE06": 1.13, "DD-PBE0": 1.17, "HISS": 1.23, "HSE06, relaxed": 1.13}, "barrier's_range_across_methods": {"eV": 0.23, "percent_of_their_mean": 21}, "zero-point_change_eV": -0.01, "rates": {"100 °C": {"prefactor_THz": 2.8, "log10_of_the_rate_per_second": {"r²SCAN": -1.0, "HSE06": -2.8, "DD-PBE0": -3.3, "HISS": -4.2, "HSE06, relaxed": -2.8}, "range_in_decades": 3.1}, "250 °C": {"prefactor_THz": 2.8, "log10_of_the_rate_per_second": {"r²SCAN": 2.8, "HSE06": 1.6, "DD-PBE0": 1.2, "HISS": 0.6, "HSE06, relaxed": 1.6}, "range_in_decades": 2.2}, "400 °C": {"prefactor_THz": 2.7, "log10_of_the_rate_per_second": {"r²SCAN": 5.0, "HSE06": 4.0, "DD-PBE0": 3.7, "HISS": 3.2, "HSE06, relaxed": 4.0}, "range_in_decades": 1.7}}}]}], "note_on_the_runs": "A run of rough relaxations has up to four, with the time of all and the steps of the longest.", "run_times": ["rough r²SCAN relaxations of a search, in our DFT code, 8 runs (155 atoms): 176 to 1,634 s each on 4 vCPUs (AMD EPYC, Intel Xeon).", "rough r²SCAN bands, with their saddles and descents, in our DFT code, 40 runs (155 atoms): 149 to 3,947 s each on 4 vCPUs (AMD EPYC, Intel Xeon).", "r²SCAN saddle search and single point, in our DFT code, 5 runs (155 atoms): 146 to 262 s each on 8 vCPUs (AMD EPYC).", "single points in HSE06, DD-PBE0, HISS, with the search for lower states, in our DFT code, 8 runs (155 atoms): 39 to 57 s each on one H100.", "HSE06 saddle search and single point, in our DFT code, 4 runs (155 atoms): 25 to 36 s each on one H100.", "r²SCAN relaxation and single point, in our DFT code, 4 runs (155 atoms): 143 to 312 s each on 8 vCPUs (AMD EPYC, Intel Xeon).", "HSE06 relaxation and single point, in our DFT code, 4 runs (155 atoms): 21 to 29 s each on one H100.", "the whole cell's rough r²SCAN force constants, by finite differences, in our DFT code, 8 runs (155 atoms): 149 to 168 s each on one H100.", "single points in r²SCAN, HSE06, DD-PBE0, HISS, with the search for lower states, in our DFT code, 3 runs (155 atoms): 36 to 49 s each on one H100."]}